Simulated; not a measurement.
{"series": "Adsorption of the compounds MF6 on 4H-SiC(0001), with one H on each top Si atom", "what_changes": "the central atom M", "about": "These values are gathered from the members' own records, and the series may have further members that aren't given here. A pair of members is compared in the methods that have both. The methods disagree on it if two put it in opposite orders, each by more than any stated margin, and it's otherwise too close to tell if one is within that margin. Signs are counted likewise. A percentage is null where the mean size is within the margin. Agreement between methods doesn't show that they're right.", "quantities": [{"quantity": "adsorption energy, in eV", "methods_and_checks": ["Plane-wave PAW DFT, with one adsorbate in a periodic slab's cell. A learned potential proposed the poses, r²SCAN+rVV10 relaxed the best, and the other functionals took its lowest structure, which they relaxed again on metals and left as it was elsewhere, so another form may be lower in them. Each value is for the lowest structure found in which the adsorbate stays whole, counted from the clean slab and the free adsorbate, and is negative for binding. A member that reacted in every start, or in effect in its lowest structure, is missing. Reactions weren't searched for and no barrier was calculated, so a member with no remark on a lower product may be only metastable too. Members can also differ in their cell, as each one's coverage shows, and unlike surfaces in their slab's thickness and in how fully they're ended."], "members": [{"member": "SF6", "note": "1.0 per nm²; no bond to the surface; its class is unchecked against measurements", "r²SCAN+rVV10": -0.17, "rev-vdW-DF2": -0.15, "RPBE-D3": -0.16, "HSE06-D3": -0.2, "ωB97M-V": -0.19}, {"member": "MoF6", "note": "1.0 per nm²; no bond to the surface; its class is unchecked against measurements; its own record has a doubt", "r²SCAN+rVV10": -0.24, "rev-vdW-DF2": -0.2, "RPBE-D3": -0.26, "HSE06-D3": -0.31}, {"member": "WF6", "note": "1.0 per nm²; no bond to the surface; its class is unchecked against measurements", "r²SCAN+rVV10": -0.22, "rev-vdW-DF2": -0.18, "RPBE-D3": -0.25, "HSE06-D3": -0.32, "ωB97M-V": -0.24}], "agreement": {"margin": 0.05, "all methods": {"on_each_member's_sign": {"agree": 3, "disagree": 0}, "on_each_pair's_order": {"agree": 0, "disagree": 0, "too_close_to_tell": 3}}, "rev-vdW-DF2 against r²SCAN+rVV10": {"on_each_member's_sign": {"agree": 3, "disagree": 0}, "on_each_pair's_order": {"agree": 0, "disagree": 0, "too_close_to_tell": 3}, "mean_difference": 0.0333, "mean_absolute_difference_as_percent_of_the_mean_size": 15.9, "mean_absolute_difference_in_changes_between_members_as_percent_of_their_mean_size": null}, "RPBE-D3 against r²SCAN+rVV10": {"on_each_member's_sign": {"agree": 3, "disagree": 0}, "on_each_pair's_order": {"agree": 1, "disagree": 0, "too_close_to_tell": 2}, "mean_difference": -0.0133, "mean_absolute_difference_as_percent_of_the_mean_size": 9.5, "mean_absolute_difference_in_changes_between_members_as_percent_of_their_mean_size": null}, "HSE06-D3 against r²SCAN+rVV10": {"on_each_member's_sign": {"agree": 3, "disagree": 0}, "on_each_pair's_order": {"agree": 1, "disagree": 0, "too_close_to_tell": 2}, "mean_difference": -0.0667, "mean_absolute_difference_as_percent_of_the_mean_size": 31.7, "mean_absolute_difference_in_changes_between_members_as_percent_of_their_mean_size": null}, "ωB97M-V against r²SCAN+rVV10": {"on_each_member's_sign": {"agree": 2, "disagree": 0}, "on_each_pair's_order": {"agree": 0, "disagree": 0, "too_close_to_tell": 1}, "mean_difference": -0.02, "mean_absolute_difference_as_percent_of_the_mean_size": 10.3, "mean_absolute_difference_in_changes_between_members_as_percent_of_their_mean_size": null}}}]}